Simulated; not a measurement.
{"formula": "Ra3Ga2Ge4O14", "space_group": "P321", "property": "Bader charges", "method": {"name": "r²SCAN, with Bader's analysis of the density", "program": "our DFT code", "known_error": "In our tests on over 100 crystals, our DFT code's and VASP's mean charges of an element differed by 0.01 e in the median, and by about 0.3 e at most, in perchlorates, where our DFT code's match a calculation with all the electrons."}, "notes": ["Sites are numbered by element in the order of the structure's list, and are given only where an element's atoms differ by 0.05 e or more.", "A Bader charge is not an oxidation state: in a salt it's usually smaller, and in an alloy it also counts how the atoms share the space.", "Our own script averages the atoms' charges, and gives any maximum of the density on a bond between two like atoms of a non-metal or metalloid to those atoms.", "The values leave out spin–orbit coupling.", "The remaining notes are on the crystal's structure and ground state.", "Nearly all the compounds of Ra from which the hull is built are copies of like elements' compounds, so a missing competing phase is likelier than usual.", "The gap in r²SCAN is typically 20 to 30% too narrow, by our tests.", "With spin–orbit coupling a gap in r²SCAN is usually too narrow, so it needn't be nearer the real one than the gap without."], "structure": {"cell": {"a": 8.75, "c": 5.043}, "sites": [["Ra", "3e", 0.4272, 0, 0], ["Ga", "2d", "1/3", "2/3", 0.5071], ["Ge", "1a", 0, 0, 0], ["Ge", "3f", 0.7552, 0, 0.5], ["O", "2d", "1/3", "2/3", 0.8567], ["O", "6g", 0.1, 0.8983, 0.7718], ["O", "6g", 0.1671, 0.7197, 0.3652]], "relaxed_in": "r²SCAN", "starting_structure": "a guess, made by putting other elements into another crystal's structure, with its cell estimated from like compounds, by learned potentials and a fit to DFT's volumes"}, "values": {"mean_charges_e": {"Ra": 1.68, "Ga": 1.9, "Ge": 2.5, "O": -1.34}, "charges_of_unlike_sites_e": {"Ge1": 2.57, "Ge2": 2.47, "O1": -1.39, "O2": -1.31, "O3": -1.36}, "mean_basin_volumes_Å3": {"Ra": 27.0, "Ga": 8.9, "Ge": 7.3, "O": 14.7}}, "ground_state": {"method": "r²SCAN", "program": "our DFT code", "energy_above_hull_meV_per_atom": 31, "magnetic_order": "none"}, "run_times": {"this_property": ["Our DFT code, r²SCAN single point with Bader charges (23 atoms, 144 k-points): 95 s on 4 vCPUs (Intel Xeon)."]}}